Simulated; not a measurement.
{"property": "cleavage with guests", "host": "TiN", "host_structure": "rock-salt", "plane": "(1 0 0)", "guest": "Cu on Ti sites", "coverage": "2.79 per nm², which is 1 in 4 of the plane's own cells", "series": ["The cleavage of rock-salt TiN on (1 0 0), with guests on Ti sites, 1 in 4 cells", "The cleavage of rock-salt TiN on (1 0 0), with Cu on Ti sites"], "definition": "The guests lie in an ordered sheet at the cut. The work of separation is the energy to part the crystal at a cut, per unit area, and so is the sum of the two new faces' energies. The rigid one moves the two sides apart with no atom relaxed, and the traction is its slope with the opening. The relaxed work's change for each guest is the guest's energy on the new face less that in the crystal, which is the segregation energy in Rice and Wang's theory of embrittlement. A negative one weakens the crystal. The number of guests is fixed, as in a fast fracture, and every cell is neutral. The relaxed work takes them from their lowest form in the crystal to their lowest on a face, and the rigid one parts the crystal as it has relaxed around them. The rigid values are those of one cut. The cut one layer further along, or one that leaves the guests on the other half, can be weaker. Other defects of the same atoms in the crystal, such as an interstitial guest beside a vacancy, weren't searched, and may be lower. The z axis is the plane's normal, so a slab's upper face is (1 0 0).", "method": "r²SCAN in VASP 6.6.1 (a patched build), on 48 sites that are 12.7 Å thick, in a cell of 5.98 × 5.98 Å, with about 12.5 Å of vacuum once they're apart. The learned potential PET-MAD ranked the plane's cuts, of which r²SCAN's lowest was taken, and searched the clean faces for a reconstruction in this cell. It then relaxed the guest from the faces' outermost Ti sites, and from each sort of Ti site in the crystal, in 22 relaxations. r²SCAN relaxed the lowest forms, and every value and structure here is DFT's. In the crystal the plane's lattice and the cell's lean were held, and its height relaxed on the coarser mesh, so the traction at no opening isn't quite zero. The guest was given no moment of its own in its relaxations. In the guest's relaxations, the host's own atoms were given moments only on a face whose clean form has some. Proposed forms in which a layer peels off were left out, since in a metastable crystal they begin another phase. So were clean faces on which the search's heat or hard shakes had put an atom on another element's site, or sunk one metal below another, which takes diffusion. The slab's middle, with 16 of its atoms, was held as in the crystal. The rest was relaxed on 16 k-points, and the energy is on 49 k-points, with Methfessel–Paxton smearing of 0.2 eV and, where its faces differ, a dipole correction. A relaxation had that only if the slab has a gap and its two vacuum levels differ by over 1 eV. The closed cell has the same points in the plane, and its cut was opened by lengthening its third vector, with fewer points along that as it opens, which can move the curve's tail by up to 3% of the work. All values are from plane waves to 600 eV and the PAW datasets Ti_sv_GW, N_GW_new and Cu_GW. Stresses were corrected for the basis's Pulay stress. Moments, parallel on each face, were tried on any d elements among the atoms that lose bonds, and then also on any C or N that loses about three or more. A magnetic state is given if it's over 4 meV lower, so where moments are just setting in, a traction can be too high by a few per cent of the peak. PBEsol, RPBE and r²SCAN+rVV10 repeated the key energies, and the traction at r²SCAN's peak, as single points on its structures, strained to their own lattices, but for r²SCAN+rVV10, which is on r²SCAN's. The other functionals had the starting moments of r²SCAN's magnetic states, and tried no others. Bader's charges are from critic2. Neighbours are listed out to 2.58 Å, or to 1.22 times the nearest one's distance if that is more, and gaps are those on the k-mesh. There is no spin–orbit coupling, zero-point motion or temperature.", "known_errors": "Values of this sort haven't been checked against measurements. In a few tests, a finer k-mesh, a thicker slab or single points in a second code, our DFT code, moved a guest's change in the relaxed work by about 0.01 eV, or under 1% of its cell's work. A harder search of 9 random cases moved none by over 0.01 eV. Those forms are included, but a face, or a guest on a site, may have a lower one too. The changes in the rigid work and the traction depend far more on the guest's form, and on how it lies to the cut: with N in AlN, two equally low forms give the first as 0.0 and −1.0 eV. ", "change_in_the_relaxed_work_eV_per_guest": {"r2SCAN": -0.51, "PBEsol": -0.49, "RPBE": -0.53, "r2SCAN+rVV10": -0.52}, "agreement_on_that_change": "The methods agree on the sign. They span 0.04 eV, or 8% of their mean size.", "change_in_the_relaxed_work_percent": {"r2SCAN": -7.7, "PBEsol": -7.5, "RPBE": -11.4, "r2SCAN+rVV10": -6.5}, "change_in_the_rigid_work_eV_per_guest": {"r2SCAN": -0.51, "PBEsol": -0.56, "RPBE": -0.53, "r2SCAN+rVV10": -0.51}, "change_in_the_peak_traction_percent": {"r2SCAN": -9.1, "PBEsol": -9.0, "RPBE": -10.3, "r2SCAN+rVV10": -8.5}, "agreement_on_the_traction's_change": "The methods agree on the sign. They span 1.8 percentage points, or 20% of their mean size.", "relaxed_work_of_separation_J_per_m2": {"with_guests": {"r2SCAN": 2.73, "PBEsol": 2.76, "RPBE": 1.811, "r2SCAN+rVV10": 3.35}, "clean": {"r2SCAN": 2.96, "PBEsol": 2.98, "RPBE": 2.04, "r2SCAN+rVV10": 3.58}}, "peak_traction_GPa": {"with_guests": {"r2SCAN": 29.1, "PBEsol": 30.5, "RPBE": 24.2, "r2SCAN+rVV10": 31.1}, "clean": {"r2SCAN": 32.0, "PBEsol": 33.5, "RPBE": 26.9, "r2SCAN+rVV10": 34.0}}, "cut": {"bonds_broken_in_the_cell": "8 Ti–N of 2.12 Å", "outermost_atoms": "4 Ti + 4 N on both faces", "gap_between_its_atomic_planes_ang": 2.12}, "perfect_crystal_r2SCAN": {"space_group": "Fm-3m (225)", "conventional_cell_to_which_the_indices_refer": {"a_ang": 4.231}, "atoms": [{"element": "Ti", "neighbours_ang": "6 N at 2.116", "bader_charge_e": 1.83}, {"element": "N", "neighbours_ang": "6 Ti at 2.116", "bader_charge_e": -1.83}]}, "guest_in_the_crystal_r2SCAN": {"distance_from_the_cut's_middle_ang": 1.05, "neighbours_ang": "4 N at 2.167, 2 N at 2.190", "bader_charge_e": 0.78, "expansion_along_the_normal_on_the_coarser_mesh_ang": 0.03, "that_on_the_finer_mesh_estimated_from_its_remaining_stress_ang": 0.0, "starts_on_the_coarser_mesh": [{"start": "one of the search's", "ended": "as the one given"}, {"start": "Ni's lowest form", "energy_eV": 0.0}, {"start": "Pt's lowest form", "energy_eV": 0.0}], "structure": {"cell_ang": [[5.984, 0.0, 0.0], [0.0, 5.984, 0.0], [0.0, 0.0, 12.725]], "atoms_ang": ["Ti 3.000 3.000 1.038", "N -1.496 1.496 1.050", "Ti 4.488 4.488 3.226", "N 0.000 2.992 3.176", "Ti 5.982 5.982 5.302", "N 1.496 4.488 5.302", "Ti 7.480 7.480 7.443", "N 2.992 5.985 7.429", "Ti 8.984 8.984 9.566", "N 4.488 7.480 9.554", "N 6.020 8.940 11.665", "Ti 3.000 5.976 1.038", "N -1.496 4.488 1.130", "Ti 4.488 7.480 3.170", "N 0.000 5.985 3.176", "Ti 5.982 8.978 5.302", "N 1.496 7.480 5.302", "Ti 7.480 10.472 7.434", "N 2.992 8.976 7.429", "Ti 8.984 11.960 9.566", "N 4.488 10.472 9.475", "Ti 10.472 13.464 11.665", "N 6.020 12.004 11.665", "Ti 5.976 3.000 1.038", "N 1.496 1.496 1.047", "Ti 7.480 4.488 3.170", "N 2.992 2.992 3.176", "Ti 8.978 5.982 5.302", "N 4.488 4.488 5.302", "Ti 10.472 7.480 7.434", "N 5.985 5.985 7.429", "Ti 11.960 8.984 9.566", "N 7.480 7.480 9.557", "Ti 13.464 10.472 11.665", "N 8.940 8.940 11.665", "Ti 5.976 5.976 1.038", "N 1.496 4.488 1.050", "Ti 7.480 7.480 3.162", "N 2.992 5.985 3.176", "Ti 8.978 8.978 5.302", "N 4.488 7.480 5.302", "Ti 10.472 10.472 7.378", "N 5.985 8.976 7.429", "Ti 11.960 11.960 9.566", "N 7.480 10.472 9.554", "Ti 13.464 13.464 11.665", "N 8.940 12.004 11.665", "Cu 10.472 10.472 11.665"]}}, "guest_on_a_face_r2SCAN": {"face": "upper", "height_over_the_host's_outermost_atom_ang": 0.18, "neighbours_ang": "2 N at 2.052, 1 N at 2.362, 2 N at 2.372", "bader_charge_e": 0.73, "work_function_eV": {"upper_face": 3.17, "lower_face": 2.75}, "starts_on_the_coarser_mesh": [{"start": "one of the search's", "ended": "as the one given"}], "structure": {"cell_ang": [[5.984, 0.0, 0.0], [0.0, 5.984, 0.0], [0.0, 0.0, 23.1]], "atoms_ang": ["Ti 2.992 2.991 6.368", "N -1.495 1.496 6.191", "Ti 4.489 4.486 8.399", "N 0.001 2.992 8.357", "Ti 5.985 5.984 10.481", "N 1.497 4.488 10.481", "Ti 7.481 7.480 12.597", "N 2.993 5.984 12.597", "Ti 9.021 9.016 14.722", "N 4.489 7.476 14.730", "N 6.036 8.902 16.814", "Ti 2.992 5.984 6.369", "N -1.495 4.488 6.217", "Ti 4.489 7.479 8.361", "N 0.001 5.984 8.357", "Ti 5.985 8.976 10.481", "N 1.497 7.480 10.481", "Ti 7.481 10.472 12.597", "N 2.993 8.976 12.597", "Ti 9.019 11.920 14.714", "N 4.489 10.465 14.669", "Ti 10.473 13.479 16.702", "N 6.050 12.008 16.838", "Ti 5.985 2.991 6.368", "N 1.497 1.495 6.211", "Ti 7.481 4.488 8.361", "N 2.993 2.992 8.357", "Ti 8.977 5.984 10.481", "N 4.489 4.488 10.481", "Ti 10.473 7.480 12.597", "N 5.985 5.984 12.597", "Ti 11.924 9.016 14.722", "N 7.481 7.477 14.734", "Ti 13.465 10.490 16.703", "N 8.926 8.902 16.814", "Ti 5.985 5.984 6.369", "N 1.497 4.488 6.191", "Ti 7.481 7.480 8.394", "N 2.993 5.984 8.357", "Ti 8.977 8.976 10.481", "N 4.489 7.480 10.481", "Ti 10.473 10.472 12.597", "N 5.985 8.976 12.597", "Ti 11.927 11.920 14.714", "N 7.481 10.470 14.730", "Ti 13.465 13.473 16.704", "N 8.912 12.008 16.838", "Cu 10.473 10.688 17.020"]}}, "clean_slab_r2SCAN": {"work_function_eV": 2.76, "largest_move_from_the_crystal's_sites_ang": 0.13}, "rigid_opening_with_guests_r2SCAN": {"columns": ["opening_ang", "energy_J_per_m2", "traction_GPa"], "rows": ["0 | 0.0 | 0.42", "0.25 | 0.432 | 27.0", "0.38 | 0.803 | 29.1", "0.45 | 1.009 | 28.9", "0.65 | 1.558 | 25.3", "0.9 | 2.118 | 18.6", "1.4 | 2.778 | 8.35", "2.2 | 3.168 | 2.49", "apart | 3.415 | –"]}, "rigid_opening_clean_r2SCAN": {"columns": ["opening_ang", "energy_J_per_m2", "traction_GPa"], "rows": ["0 | 0.0 | -0.44", "0.25 | 0.461 | 29.4", "0.38 | 0.867 | 32.0", "0.45 | 1.091 | 31.7", "0.65 | 1.693 | 27.5", "0.9 | 2.293 | 19.7", "1.4 | 2.967 | 8.1", "2.2 | 3.341 | 2.48", "apart | 3.642 | –"]}, "run_times": ["r²SCAN relaxation of the crystal, in VASP (2 atoms): 165 s on 16 vCPUs (AMD EPYC).", "a search of cuts and their faces on the learned potential PET-MAD (12 atoms): 107 s on 16 vCPUs (AMD EPYC).", "r²SCAN relaxation of a slab, in VASP (12 atoms): 545 s on 16 vCPUs (AMD EPYC).", "r²SCAN trial of moments, in VASP (12 atoms): 229 s on 16 vCPUs (AMD EPYC).", "r²SCAN relaxation of a slab, from a shake, in VASP (12 atoms): 554 s on 16 vCPUs (AMD EPYC).", "a search of faces in a wider cell on the learned potential PET-MAD (48 atoms): 321 s on 16 vCPUs (Intel Xeon).", "r²SCAN relaxation of a slab, in VASP, 3 runs (48 atoms): 872 to 6,180 s each on 32 vCPUs (AMD EPYC, Intel Xeon).", "r²SCAN trial of moments, in VASP (48 atoms): 2,913 s on 32 vCPUs (Intel Xeon).", "r²SCAN relaxation of a slab, from a shake, in VASP (48 atoms): 5,704 s on 32 vCPUs (AMD EPYC).", "a search of a guest's sites on the learned potential PET-MAD (48 atoms): 104 s on 16 vCPUs (AMD EPYC).", "r²SCAN single point of the closed cell, in VASP, 3 runs (48 atoms): 550 to 1,531 s each on 32 vCPUs (AMD EPYC, Intel Xeon).", "r²SCAN single point of a slab, in VASP, 4 runs (48 atoms): 1,246 to 6,647 s each on 32 vCPUs (AMD EPYC, Intel Xeon).", "r²SCAN single point of a partly opened cut, in VASP, 14 runs (48 atoms): 1,001 to 1,741 s each on 32 vCPUs (AMD EPYC, Intel Xeon).", "PBEsol relaxation of the crystal, in VASP (2 atoms): 27 s on 16 vCPUs (AMD EPYC).", "PBEsol single point of the closed cell, in VASP, 2 runs (48 atoms): 704 to 1,322 s each on 32 vCPUs (AMD EPYC).", "PBEsol single point of a slab, in VASP, 4 runs (48 atoms): 696 to 1,400 s each on 32 vCPUs (AMD EPYC).", "PBEsol single point of a partly opened cut, in VASP, 2 runs (48 atoms): 617 to 1,120 s each on 32 vCPUs (AMD EPYC, Intel Xeon).", "RPBE relaxation of the crystal, in VASP (2 atoms): 20 s on 16 vCPUs (AMD EPYC).", "RPBE single point of the closed cell, in VASP, 2 runs (48 atoms): 833 to 1,108 s each on 32 vCPUs (AMD EPYC).", "RPBE single point of a slab, in VASP, 4 runs (48 atoms): 789 to 1,776 s each on 32 vCPUs (AMD EPYC).", "RPBE single point of a partly opened cut, in VASP, 2 runs (48 atoms): 990 to 1,031 s each on 32 vCPUs (AMD EPYC).", "r²SCAN+rVV10 single point of the closed cell, in VASP, 2 runs (48 atoms): 923 to 2,181 s each on 32 vCPUs (AMD EPYC, Intel Xeon).", "r²SCAN+rVV10 single point of a slab, in VASP, 4 runs (48 atoms): 1,050 to 2,879 s each on 32 vCPUs (AMD EPYC).", "r²SCAN+rVV10 single point of a partly opened cut, in VASP, 2 runs (48 atoms): 1,867 to 1,870 s each on 32 vCPUs (AMD EPYC, Intel Xeon).", "r²SCAN relaxation of the crystal with its guest, in VASP, 3 runs (48 atoms): 1,869 to 5,317 s each on 32 vCPUs (AMD EPYC, Intel Xeon)."]}